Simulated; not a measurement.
{"formula": "CuSbTe", "space_group": "Pnma", "property": "plasma frequency and Fermi velocity", "method": {"name": "r²SCAN+rVV10", "program": "The DFT code and BoltzTraP2 26.3.1", "known_error": "In our tests on 28 metals, its plasma frequencies missed the measured ones by 13% in the median and were mostly too high, most of all in the magnets Fe and FeSn, at 1.7 and 2.6 times the measured."}, "notes": ["BoltzTraP2 interpolated the bands from 1881 irreducible k-points. The sums over the Fermi surface are at 300 K, without spin–orbit coupling. The plasma frequency is Drude's, unscreened. All electrons are taken to have one mean free path λ, which isn't calculated. Correlations that make electrons heavier are left out.", "The remaining notes are on the crystal's structure and ground state.", "r²SCAN+rVV10 puts Cu's and Ag's filled d levels too high, so such a compound's gap is typically 0.6 to 1.1 eV too narrow, and can close."], "caution": "Some of these results are doubtful; see the notes after them.", "structure": {"cell": {"a": 12.854, "b": 4.302, "c": 6.067}, "sites": [["Cu", "4c", 0.1763, 0.25, 0.0892], ["Sb", "4c", 0.0218, 0.25, 0.3492], ["Te", "4c", 0.3265, 0.25, 0.365]], "relaxed_in": "r²SCAN+rVV10", "starting_structure": "a guess, made by putting other elements into another crystal's structure, and relaxing or resizing it with learned potentials"}, "values": {"plasma_frequency_eV": 0.5, "rms_fermi_velocity_1e5_m_per_s": 3.05, "resistivity_times_mean_free_path_1e-16_ohm_m2": 624, "lowest_plasma_frequency_eV": 0.37, "highest_plasma_frequency_eV": 0.63, "resistivity_times_mean_free_path_along_best_axis_1e-16_ohm_m2": 427, "resistivity_times_mean_free_path_along_worst_axis_1e-16_ohm_m2": null}, "ground_state": {"method": "r²SCAN+rVV10", "program": "dft", "energy_above_hull_meV_per_atom": 20, "magnetic_order": "none"}, "notes_on_the_results": {"notes": ["The plasma frequency is 0.63 eV along b, 0.46 along c and 0.37 along a, with a root mean square of 0.50. On their own k-mesh, these sums have 0.029 states per eV and atom at the Fermi level.", "The resistivity times λ is 427 × 10⁻¹⁶ Ω m² along b, 664 along c and 1000 along a, with a harmonic mean of 624. A product of over 999 isn't given as a value, since it is only rough, and the k-mesh's noise can make it far too low.", "In this method it has few carriers, whose number rests on a slight overlap of the bands, so these figures are only rough."]}, "run_times": {"this_property": ["r²SCAN+rVV10 single point with band energies, 10 runs (12 atoms, 140 k-points): from 13 s (bands at 50 k-points) to 85 s (bands at 288 k-points) on 16 vCPUs, summing to 6.3 min.", "BoltzTraP2, band interpolation and Boltzmann transport, 5 runs (12 atoms, 7 bands): from 2 s (50 irreducible k-points) to 17 s (1,881 irreducible k-points) on 4 vCPUs (Intel Xeon), summing to 28 s.", "Together these used 1.7 vCPU-hours."]}}